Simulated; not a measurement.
{"series": "Ordered monolayers: R = 1H,1H,2H,2H-perfluorohexyl; bare Ir(111); 2.62 molecules per nm²", "what_changes": "the head", "about": "These values are gathered from the members' own records, and the series may have further members that aren't given here. A pair of members is compared in the methods that have both. The methods disagree on it if two put it in opposite orders, each by more than any stated margin, and it's otherwise too close to tell if one is within that margin. Signs are counted likewise. A percentage is null where the mean size is within the margin. Agreement between methods doesn't show that they're right.", "quantities": [{"quantity": "the energy of the equation, per molecule, in eV"}, {"quantity": "the change of work function, in eV", "methods_and_checks": ["Plane-wave PAW DFT in VASP 6.6.1, at 0 K with no vibrations. rev-vdW-DF2 relaxed the structures, and r²SCAN+rVV10, optB88-vdW and BEEF-vdW are single points on those. These calculations missed our marks against measured monolayers, as their changes of work function are off by 69 to 87%, mostly too negative, and their energies are unchecked. A second, harder search of 55 random layers found a packing over 0.1 eV lower for 3 of them, by up to 0.3 eV (16%). It moved their changes of work function, which depend strongly on the packing, by about 0.14 eV (12%) on average, and by up to 1.6 eV."], "members": [{"member": "R–COOH → RCOO* + ½ H₂", "rev-vdW-DF2": -1.22, "r²SCAN+rVV10": -1.2, "optB88-vdW": -1.18, "BEEF-vdW": -1.09}, {"member": "R–PO(OH)₂ → RPO₃H* + ½ H₂", "rev-vdW-DF2": 0.06, "r²SCAN+rVV10": 0.11, "optB88-vdW": 0.11, "BEEF-vdW": 0.2}, {"member": "R–SH → RS* + ½ H₂", "rev-vdW-DF2": -0.54, "r²SCAN+rVV10": -0.51, "optB88-vdW": -0.49, "BEEF-vdW": -0.4}], "agreement": {"margin": 0.3, "all methods": {"on_each_member's_sign": {"agree": 2, "disagree": 0, "too_close_to_tell": 1}, "on_each_pair's_order": {"agree": 3, "disagree": 0}}, "r²SCAN+rVV10 against rev-vdW-DF2": {"on_each_member's_sign": {"agree": 2, "disagree": 0, "too_close_to_tell": 1}, "on_each_pair's_order": {"agree": 3, "disagree": 0}, "mean_difference": 0.0333, "mean_absolute_difference_as_percent_of_the_mean_size": 5.5, "mean_absolute_difference_in_changes_between_members_as_percent_of_their_mean_size": 2.3}, "optB88-vdW against rev-vdW-DF2": {"on_each_member's_sign": {"agree": 2, "disagree": 0, "too_close_to_tell": 1}, "on_each_pair's_order": {"agree": 3, "disagree": 0}, "mean_difference": 0.0467, "mean_absolute_difference_as_percent_of_the_mean_size": 7.7, "mean_absolute_difference_in_changes_between_members_as_percent_of_their_mean_size": 0.8}, "BEEF-vdW against rev-vdW-DF2": {"on_each_member's_sign": {"agree": 2, "disagree": 0, "too_close_to_tell": 1}, "on_each_pair's_order": {"agree": 3, "disagree": 0}, "mean_difference": 0.137, "mean_absolute_difference_as_percent_of_the_mean_size": 22.5, "mean_absolute_difference_in_changes_between_members_as_percent_of_their_mean_size": 0.8}}}]}